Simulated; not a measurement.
{"series": "Selective deposition: Al(iBu)₃ [triisobutylaluminium] on a layer of SiMe₃(NMe₂) [(dimethylamino)trimethylsilane] on each surface", "what_changes": "the surface", "about": "These values are gathered from the members' own records, and the series may have further members that aren't given here. A pair of members is compared in the methods that have both. The methods disagree on it if two put it in opposite orders, each by more than any stated margin, and it's otherwise too close to tell if one is within that margin. Signs are counted likewise. A percentage is null where the mean size is within the margin. Agreement between methods doesn't show that they're right.", "quantities": [{"quantity": "the whole precursor's adsorption energy on the full layer, in eV", "methods_and_checks": ["Plane-wave PAW DFT on slabs in the DFT code. Learned potentials proposed the structures, r²SCAN+rVV10 converged them, and any other method is a single point on those. Energies have no zero-point terms. Each member has the fastest of its searched reactions, by transition-state theory at 250 °C and 10 Pa, so the sort can change along the series. A product can fall back until its by-product leaves, or until a further step uses it up, which is assumed to take a second. An H atom that splits off an arriving molecule on a metal is assumed not to return. The layer is one packing in a small periodic cell, on an ideal slab, and a missing molecule repeats in every cell. A real layer has a range of gaps, and boundaries and dirt, and can spread aside to make room. A co-reactant can also change it, as by hydrolysing a silane's remaining ligands. So these numbers don't say whether a real film grows. No barrier in a layer has been checked against a measurement. Forty cases on layers were searched again, from another seed and with twice the effort. In r²SCAN+rVV10, 76 bound states moved by 0.06 eV on average (5% of the binding), and three were lower by 0.2 to 0.9 eV. 126 reactions' tops moved by 0.15 eV (13% of their mean distance from the gas's level): 12 were lower by 0.2 to 1.3 eV, and 14 higher by 0.2 to 1.0. So the fastest rate at 250 °C moved over a hundredfold on 17 of 75 faces. Both searches share their potentials and their rules for sites, and can miss the same path. These are calculated steps on ideal slabs, and no forecast of whether or where a film grows, even where the methods agree. A rule that we built on such steps called 22 of 50 published cases of selective deposition rightly (44%), where always saying “no selectivity” gets 25."], "members": [{"member": "amorphous SiO₂ with 4.1 OH per nm²", "r²SCAN+rVV10": -0.7, "rev-vdW-DF2": -0.66, "optB88-vdW": -1.01, "HSE06-D3(BJ)": -0.81, "ωB97M-V": -0.83}, {"member": "bare Mo(110)", "r²SCAN+rVV10": -0.9, "rev-vdW-DF2": -0.82, "optB88-vdW": -1.18}, {"member": "bare Ru(0001)", "r²SCAN+rVV10": -1.13, "rev-vdW-DF2": -0.86, "optB88-vdW": -1.3}, {"member": "bare W(110)", "r²SCAN+rVV10": -0.84, "rev-vdW-DF2": -0.73, "optB88-vdW": -1.05}]}, {"quantity": "the energy of the fastest reaction's top on the full layer, from the reactants, in eV", "methods_and_checks": ["Plane-wave PAW DFT on slabs in the DFT code. Learned potentials proposed the structures, r²SCAN+rVV10 converged them, and any other method is a single point on those. Energies have no zero-point terms. Each member has the fastest of its searched reactions, by transition-state theory at 250 °C and 10 Pa, so the sort can change along the series. A product can fall back until its by-product leaves, or until a further step uses it up, which is assumed to take a second. An H atom that splits off an arriving molecule on a metal is assumed not to return. The layer is one packing in a small periodic cell, on an ideal slab, and a missing molecule repeats in every cell. A real layer has a range of gaps, and boundaries and dirt, and can spread aside to make room. A co-reactant can also change it, as by hydrolysing a silane's remaining ligands. So these numbers don't say whether a real film grows. No barrier in a layer has been checked against a measurement. Forty cases on layers were searched again, from another seed and with twice the effort. In r²SCAN+rVV10, 76 bound states moved by 0.06 eV on average (5% of the binding), and three were lower by 0.2 to 0.9 eV. 126 reactions' tops moved by 0.15 eV (13% of their mean distance from the gas's level): 12 were lower by 0.2 to 1.3 eV, and 14 higher by 0.2 to 1.0. So the fastest rate at 250 °C moved over a hundredfold on 17 of 75 faces. Both searches share their potentials and their rules for sites, and can miss the same path. These are calculated steps on ideal slabs, and no forecast of whether or where a film grows, even where the methods agree. A rule that we built on such steps called 22 of 50 published cases of selective deposition rightly (44%), where always saying “no selectivity” gets 25."], "members": [{"member": "amorphous SiO₂ with 4.1 OH per nm²", "note": "O–H* + Al(iBu)₃ → O–Al(iBu)₂* + isobutane.", "r²SCAN+rVV10": 1.02, "rev-vdW-DF2": 1.25, "optB88-vdW": 0.8, "HSE06-D3(BJ)": 1.1, "ωB97M-V": 0.87}, {"member": "bare Mo(110)", "note": "Al(iBu)₃ → C₁₂H₂₆Al* + H*, by C–H scission.", "r²SCAN+rVV10": 0.54, "rev-vdW-DF2": 0.68, "optB88-vdW": 0.44}, {"member": "bare Ru(0001)", "note": "Al(iBu)₃ → C₁₂H₂₆Al* + H*, by C–H scission. Somewhere on its path inhibitors have moved across the face, with no barrier calculated for that.", "r²SCAN+rVV10": -0.23, "rev-vdW-DF2": -0.04, "optB88-vdW": -0.42}, {"member": "bare W(110)", "note": "Al(iBu)₃ → C₁₂H₂₆Al* + H*, by C–H scission. Somewhere on its path inhibitors have moved across the face, with no barrier calculated for that.", "r²SCAN+rVV10": 0.76, "rev-vdW-DF2": 0.88, "optB88-vdW": 0.57}]}, {"quantity": "the whole precursor's adsorption energy on the layer with one molecule missing, in eV", "methods_and_checks": ["Plane-wave PAW DFT on slabs in the DFT code. Learned potentials proposed the structures, r²SCAN+rVV10 converged them, and any other method is a single point on those. Energies have no zero-point terms. Each member has the fastest of its searched reactions, by transition-state theory at 250 °C and 10 Pa, so the sort can change along the series. A product can fall back until its by-product leaves, or until a further step uses it up, which is assumed to take a second. An H atom that splits off an arriving molecule on a metal is assumed not to return. The layer is one packing in a small periodic cell, on an ideal slab, and a missing molecule repeats in every cell. A real layer has a range of gaps, and boundaries and dirt, and can spread aside to make room. A co-reactant can also change it, as by hydrolysing a silane's remaining ligands. So these numbers don't say whether a real film grows. No barrier in a layer has been checked against a measurement. Forty cases on layers were searched again, from another seed and with twice the effort. In r²SCAN+rVV10, 76 bound states moved by 0.06 eV on average (5% of the binding), and three were lower by 0.2 to 0.9 eV. 126 reactions' tops moved by 0.15 eV (13% of their mean distance from the gas's level): 12 were lower by 0.2 to 1.3 eV, and 14 higher by 0.2 to 1.0. So the fastest rate at 250 °C moved over a hundredfold on 17 of 75 faces. Both searches share their potentials and their rules for sites, and can miss the same path. These are calculated steps on ideal slabs, and no forecast of whether or where a film grows, even where the methods agree. A rule that we built on such steps called 22 of 50 published cases of selective deposition rightly (44%), where always saying “no selectivity” gets 25."], "members": [{"member": "amorphous SiO₂ with 4.1 OH per nm²", "r²SCAN+rVV10": -1.08, "rev-vdW-DF2": -0.89, "optB88-vdW": -1.35, "HSE06-D3(BJ)": -1.11, "ωB97M-V": -1.23}, {"member": "bare Mo(110)", "r²SCAN+rVV10": -2.25, "rev-vdW-DF2": -1.9, "optB88-vdW": -2.12}, {"member": "bare Ru(0001)", "r²SCAN+rVV10": -2.29, "rev-vdW-DF2": -1.87, "optB88-vdW": -2.23}, {"member": "bare W(110)", "r²SCAN+rVV10": -2.02, "rev-vdW-DF2": -1.67, "optB88-vdW": -1.88}], "agreement": {"margin": 0.1, "all methods": {"on_each_member's_sign": {"agree": 4, "disagree": 0}, "on_each_pair's_order": {"agree": 5, "disagree": 0, "too_close_to_tell": 1}}, "rev-vdW-DF2 against r²SCAN+rVV10": {"on_each_member's_sign": {"agree": 4, "disagree": 0}, "on_each_pair's_order": {"agree": 5, "disagree": 0, "too_close_to_tell": 1}, "mean_difference": 0.328, "mean_absolute_difference_as_percent_of_the_mean_size": 17.1, "mean_absolute_difference_in_changes_between_members_as_percent_of_their_mean_size": 17.9}, "optB88-vdW against r²SCAN+rVV10": {"on_each_member's_sign": {"agree": 4, "disagree": 0}, "on_each_pair's_order": {"agree": 5, "disagree": 0, "too_close_to_tell": 1}, "mean_difference": 0.015, "mean_absolute_difference_as_percent_of_the_mean_size": 7.9, "mean_absolute_difference_in_changes_between_members_as_percent_of_their_mean_size": 33.7}}}, {"quantity": "the energy of the fastest reaction's top on the layer with one molecule missing, from the reactants, in eV", "methods_and_checks": ["Plane-wave PAW DFT on slabs in the DFT code. Learned potentials proposed the structures, r²SCAN+rVV10 converged them, and any other method is a single point on those. Energies have no zero-point terms. Each member has the fastest of its searched reactions, by transition-state theory at 250 °C and 10 Pa, so the sort can change along the series. A product can fall back until its by-product leaves, or until a further step uses it up, which is assumed to take a second. An H atom that splits off an arriving molecule on a metal is assumed not to return. The layer is one packing in a small periodic cell, on an ideal slab, and a missing molecule repeats in every cell. A real layer has a range of gaps, and boundaries and dirt, and can spread aside to make room. A co-reactant can also change it, as by hydrolysing a silane's remaining ligands. So these numbers don't say whether a real film grows. No barrier in a layer has been checked against a measurement. Forty cases on layers were searched again, from another seed and with twice the effort. In r²SCAN+rVV10, 76 bound states moved by 0.06 eV on average (5% of the binding), and three were lower by 0.2 to 0.9 eV. 126 reactions' tops moved by 0.15 eV (13% of their mean distance from the gas's level): 12 were lower by 0.2 to 1.3 eV, and 14 higher by 0.2 to 1.0. So the fastest rate at 250 °C moved over a hundredfold on 17 of 75 faces. Both searches share their potentials and their rules for sites, and can miss the same path. These are calculated steps on ideal slabs, and no forecast of whether or where a film grows, even where the methods agree. A rule that we built on such steps called 22 of 50 published cases of selective deposition rightly (44%), where always saying “no selectivity” gets 25."], "members": [{"member": "amorphous SiO₂ with 4.1 OH per nm²", "note": "O–H* + Al(iBu)₃ → O–Al(iBu)₂* + isobutane.", "r²SCAN+rVV10": -0.42, "rev-vdW-DF2": -0.21, "optB88-vdW": -0.65, "HSE06-D3(BJ)": -0.4, "ωB97M-V": -0.46}, {"member": "bare Mo(110)", "note": "Al(iBu)₃ → Al(iBu)₂* + iBu*.", "r²SCAN+rVV10": -2.12, "rev-vdW-DF2": -1.8, "optB88-vdW": -1.98}, {"member": "bare Ru(0001)", "note": "Al(iBu)₃ → Al(iBu)₂* + iBu*. Its top is a constrained structure, and no saddle.", "rev-vdW-DF2": -1.97, "optB88-vdW": -2.29}, {"member": "bare W(110)", "note": "Al(iBu)₃ → Al(iBu)₂* + iBu*. Its top is a constrained structure, and no saddle.", "r²SCAN+rVV10": -2.03, "rev-vdW-DF2": -1.65, "optB88-vdW": -1.8}]}]}